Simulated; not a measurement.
{"formula": "RaAuF6", "space_group": "P-1", "property": "band gap", "method": {"name": "HSE06, without phonons or spin–orbit coupling, but for the values that name the coupling", "program": "dft", "known_error": "We have no test on such magnets, and in our tests on 44 magnetic insulators of 3d metals HSE06 missed the measured gap by 0.7 eV on average."}, "notes": ["Whether the gap is direct is judged in the zone of the magnetic cell, which is twice as large as the crystal's primitive cell and folds its bands.", "That is with the moments along c, and is only an estimate, since a magnet's band edges may be other states in the two methods.", "The remaining notes are on the crystal's structure and ground state.", "Nearly all the compounds of Ra from which the hull is built are copies of like elements' compounds, so a missing competing phase is likelier than usual.", "r²SCAN can choose the wrong magnetic order, or give one to a crystal that really has none."], "values": {"band_gap_eV": 2.61, "gap_type": "indirect", "least_direct_gap_eV": 2.66, "band_gap_with_spin_orbit_eV": 2.54, "sizes_of_the_largest_moments_within_atomic_spheres_μB": {"Au": 0.41, "F": 0.21}}, "structure": {"cell": {"a": 4.786, "b": 5.107, "c": 5.212, "alpha": 95.82, "beta": 98.1, "gamma": 98.21}, "sites": [["Ra", "1a", 0, 0, 0], ["Au", "1h", 0.5, 0.5, 0.5], ["F", "2i", 0.1621, 0.5623, 0.2762], ["F", "2i", 0.2739, 0.1708, 0.5595], ["F", "2i", 0.4327, 0.7397, 0.8444]], "relaxed_in": "r²SCAN", "starting_structure": "a guess, made by putting other elements into another crystal's structure, with its cell estimated from like compounds, by learned potentials and a fit to DFT's volumes"}, "ground_state": {"method": "r²SCAN", "program": "dft", "energy_above_hull_meV_per_atom": 0, "band_gap_eV": 1.25, "band_gap_with_spin_orbit_eV": 1.18, "magnetic_order": "antiferromagnetic"}, "notes_on_the_results": {"notes": ["The gap with spin–orbit coupling is HSE06's, less the 0.07 eV that the coupling takes from the gap in r²SCAN on this structure."]}, "run_times": {"this_property": ["HSE06 single point with band energies (16 atoms, 32 k-points, bands at 9 k-points, spin-polarised): 71 s on 32 vCPUs (Intel Xeon)."]}}